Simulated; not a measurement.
{"formula": "ZrCoC", "space_group": "P-62m", "property": "magnetic ground state among collinear orders", "method": {"name": "r²SCAN", "program": "dft", "known_error": "On metals of V to Ni other than oxides and halides in our tests, it told rightly whether a magnet has a net moment or is an antiferromagnet in 82 of 96, made strong magnets' net moments 14% too large on average, and gave moments to 13 of 22 that have no magnetic order. Its competing phases and elements may have used any of our builds. Put on one zero, their energies agreed within 0.13 meV per atom in nine of ten, but about one magnetic run in fifty ended in another state."}, "notes": ["The moments are spins alone, and a site's is that within a sphere whose radius is about 0.4 of its atom's shortest bond.", "A label such as C2 counts that element's sites, in the structure's order.", "Plain r²SCAN's moments in the antiferromagnetic metals that we tested were about right where the measured ones are large, but 1 to 2 μB too high where those are about 2 μB or less. Plain r²SCAN also gives moments, small or large, to many metals that have no magnetic order."], "caution": "Some of these results are doubtful; see the notes after them.", "values": {"magnetic_order": "antiferromagnetic", "kind_of_order_is_decided_in_this_method": true, "net_moment_μB_per_formula_unit": 0.0, "site_moments_μB": {"Co": [1.22, -1.22], "C2": [0.05, -0.05]}, "list_of_orders": [{"order": "the ground state's order (spins opposed in all of the Co–Co pairs at 3.26 Å, none at 4.07 Å and all at 4.11 Å)", "energy_meV_per_magnetic_atom": -25}, {"order": "spins opposed in all of the Co–Co pairs at 3.26 Å, 2/3 at 4.07 Å and all at 4.11 Å", "energy_meV_per_magnetic_atom": -15.1}, {"order": "spins opposed in none of the Co–Co pairs at 3.26 Å, 2/3 at 4.07 Å and none at 4.11 Å", "energy_meV_per_magnetic_atom": -14.0}, {"order": "parallel spins", "energy_meV_per_magnetic_atom": 0}]}, "structure": {"cell": {"a": 6.023, "c": 3.272}, "sites": [["Zr", "3f", 0.4068, 0, 0], ["Co", "3g", 0.7611, 0, 0.5], ["C", "1a", 0, 0, 0], ["C", "2d", "1/3", "2/3", 0.5]], "relaxed_in": "r²SCAN", "starting_structure": "a guess, made by putting other elements into a known structure and scaling its cell"}, "ground_state": {"method": "r²SCAN", "program": "dft", "energy_above_hull_meV_per_atom": 344}, "notes_on_the_results": {"notes": ["By their coarse meshes of k-points, the list's energies can be several meV off.", "Spins are parallel out to 2.49 Å, and opposed in all of the Co–Co pairs at 3.27 Å and in none at 4.06 Å. The spins form alternating (001) layers, 3.3 Å apart.", "This is the lowest state found from ten collinear starts. The list's distances and energies, per Co, are from rougher runs with fewer k-points, on the structure relaxed from parallel spins. With the two compared states relaxed and with the full k-points, this state lies 27 meV per Co below parallel spins. The list leaves out the state without moments, which lies at +256."]}}